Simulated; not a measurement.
{"material": "Im-3m Cs(110) on F-43m LiZnP(110)", "family": "metals on semiconductors and insulators", "design": {"substrate": "LiZnP", "film": "Cs", "fit": 1}, "method": "One abrupt interface between two stoichiometric slabs in vacuum, at 0 K, with the film strained to the substrate. Indices are on the axes of each space group's standard setting. Each crystal was relaxed beforehand in r²SCAN+rVV10 in VASP. The learned potential PET-MAD ranked its faces and endings, and with D3 chose the arrangement, and but for magnetic metals and some other magnets set the film's thinning and inner displacements and each slab's far face, which DFT holds as they are. r²SCAN+rVV10 in our DFT code (PAW, 480 eV, dipole correction) relaxed up to 6 Å on each side of the interface, and the same atoms of each slab alone, for up to three pairs of endings. The values are those of the pair with the highest work of separation less the cost of its two cuts, which is the potential's less what the bare slabs gain in DFT. Band edges are those of the unstrained bulk crystals in HSE06, plus any spin–orbit shift from r²SCAN in VASP, lined up by the atoms' potentials in each slab's middle, and followed to the interface along any field there.", "check_against_measurements": {"summary": "The barriers were compared with published measurements on 249 pairs, whatever face was measured and with a pair's two barriers related by its measured gap, and were 0.45 eV off for electrons and 0.53 for holes (root mean square), with the largest misses on wide gaps. Their differences between two substrates under one metal beat predicting none, though for electrons only narrowly without the gaps of over 5 eV, but those between two metals on one substrate didn't: they were 0.44 eV off against 0.38, though 70% of those measured at 0.2 eV or more had the right sign. The works were compared with those of 62 pairs, mostly from liquid drops on ceramics or glass and then raised by 28% (the median by which the solid metals' calculated surface energies exceed their liquids' measured surface tensions), and were 0.76 J/m² too high on average, most of all on nitrides, SiC and diamond, and their differences were worse than predicting none (1.04 against 0.54 J/m²). The dipole is unchecked. Where two metals' barriers were calculated to differ by 0.65 eV or more, the measured difference was typically a third of that, so a ranking of metals is the calculation's, and may not hold in real contacts. The 25 electron barriers that were calculated at 0.6 eV or less, with 1.5 eV or more for holes, were 0.5 eV too low on average. About a fifth of the library was added after this comparison: most of its magnets, ordered alloys and semimetals, every crystal of over 24 atoms, and those with Pr, Nd or a noble gas. Eleven electron barriers with those metals, seven of them Cr's, were then 0.77 eV off, or 0.43 without Cr on BN, which was 2.2 eV too low. Three more were stopped unfinished.", "properties": {"electron barrier": {"bar": "missed, with an error in a change of substrate of 0.63 eV, against a bar of 0.40 and 1.31 for predicting no change", "least_change_taken_as_resolved": "0.65 eV"}, "hole barrier": {"bar": "missed, with an error in a change of substrate of 0.80 eV, against a bar of 0.40 and 1.71 for predicting no change", "least_change_taken_as_resolved": "0.8 eV"}}, "failed": {"a barrier's change between two metals on one substrate": "an error of 0.44 eV, against a bar of 0.40 and 0.38 for predicting no change", "work of separation": "an error in a change of 1.04 J/m², against a bar of 0.45 and 0.54 for predicting no change"}}, "known_limit": "Against measurements of liquid metals on crystals with a gap, this method's works of separation did worse than predicting no change. They are those of ideal, clean faces, and can be many times the measured ones, above all on diamond, SiC and nitrides. Our DFT code often warns that a k-mesh, which is shifted off Γ, lacks the crystal's symmetry. For 107 bulk crystals with that warning, the HSE06 gaps were within 0.1 eV of VASP's. Its effect on the slabs is untested.", "warnings": ["Nothing tests how far the two crystals would react in time, or whether this interface could be grown. Other faces, endings or oxygen contents can give very different values."], "caution": "Some of these results are doubtful; see the notes after them.", "substrate": {"formula": "LiZnP", "space_group": "F-43m", "lattice_lengths_A": [5.689, 5.689, 5.689], "face": "(110)", "cells_in_the_ending": 1, "outer_planes_before_relaxing": "LiZnP, LiZnP at 2.0 Å", "on_the_relaxed_bare_face": "each element's outermost atom lies at a depth of 0.0 Å for Li, 0.2 Å for P and 0.7 Å for Zn", "hse06_gap_eV": 1.85, "r2scan_rvv10_gap_without_spin_orbit_coupling_eV": 1.52, "spin_orbit_coupling_included": true, "bare_ionisation_energy_eV": 4.46, "bare_electron_affinity_eV": 2.61}, "film": {"formula": "Cs", "space_group": "Im-3m", "lattice_lengths_A": [6.161, 6.161, 6.161], "face": "(110)", "cells_in_the_ending": 1, "outer_planes_before_relaxing": "Cs, Cs at 4.4 Å", "note": "The lattice lengths are the unstrained crystal's, and the bare levels the strained film's.", "bare_work_function_eV": 2.16}, "fit": "6 cells of Cs(110) on 7 of LiZnP(110), with [1-13] along [1-11], in 160.2 Å² and 249 atoms; the film is strained by +3.7% and −4.0% in the plane and −0.1% along its normal", "values": {"electron_barrier_eV": 1.24, "hole_barrier_eV": 0.62, "work_of_separation_J_per_m2": 0.39, "shortest_distance_across_A": 3.29, "interface_dipole_eV": -1.69}, "standard_errors": {}, "definitions": {"electron_barrier_eV": "The substrate's conduction edge less the Fermi level.", "hole_barrier_eV": "The Fermi level less the substrate's valence edge.", "work_of_separation_J_per_m2": "The energy to part the interface into two relaxed slabs, with the film still strained.", "shortest_distance_across_A": "The shortest distance between an atom of the substrate and one of the film.", "interface_dipole_eV": "How far joining raises the film's levels against the substrate's, from where a common vacuum level puts them."}, "search": ["the learned potential PET-MAD, with D3's dispersion, relaxed 32 placings, and has a work of separation of 0.39 J/m² for this one", "LiZnP ends, before relaxing and in one cell of its face, in LiZnP, LiZnP at 2.0 Å"], "other_endings": [], "bonding": "shortest distance across 3.29 Å (Cs–Li, the film's atom first); contacts within 1.17 times their covalent radii and 0.7 Å of both atoms' shortest: Cs–Li 3.7 per nm² at 3.29–4.00 Å, Cs–Zn 5.0 per nm² at 3.39–3.83 Å, Cs–P 5.0 per nm² at 3.40–3.80 Å", "structure": {"cell_A": [[-8.046, 5.689, 0.0], [-12.069, -11.379, 0.0], [0.0, 0.0, 46.08]], "symbols": "Li Zn P Li Zn P Li Zn P Li Zn P Li Zn P Li Zn P Li Zn P Li Zn P Li Zn P Li Zn P Li Zn P Li Zn P Li Zn P Li Zn P Li Zn P Li Zn P Li Zn P Li Zn P Li Zn P Li Zn P Li Zn P Li Zn P Li Zn P Li Zn P Li Zn P Li Zn P Li Zn P Li Zn P Li Zn P Li Zn P Li Zn P Li Zn P Li Zn P Li Zn P Li Zn P Li Zn P Li Zn P Li Zn P Li Zn P Li Zn P Li Zn P Li Zn P Li Zn P Li Zn P Li Zn P Li Zn P Li Zn P Li Zn P Li Zn P Li Zn P Li Zn P Li Zn P Li Zn P Li Zn P Li Zn P Li Zn P Li Zn P Li Zn P Li Zn P Li Zn P Li Zn P Li Zn P Li Zn P Li Zn P Li Zn P Li Zn P Li Zn P Li Zn P Li Zn P Li Zn P Li Zn P Li Zn P Li Zn P Li Zn P Li Zn P Li Zn P Li Zn P Cs Cs Cs Cs Cs Cs Cs Cs Cs Cs Cs Cs Cs Cs Cs Cs Cs Cs", "substrate_atoms": 231, "positions_from_the_learned_potential_A": [[-16.09, -5.75, 7.02], [-16.09, -3.18, 7.66], [-14.08, -4.28, 7.22], [-14.08, -2.8, 9.31], [-14.08, -5.64, 9.21], [-8.05, -7.07, 9.21], [-16.09, -5.7, 11.25], [-16.09, -2.86, 11.26], [-14.08, -4.27, 11.27], [-14.08, -2.84, 13.26], [-14.08, -5.69, 13.26], [-8.05, -7.11, 13.26], [-16.09, -5.69, 15.27], [-16.09, -2.84, 15.27], [-14.08, -4.27, 15.27], [-14.08, -2.84, 17.28], [-14.08, -5.69, 17.28], [-8.05, -7.11, 17.28], [-16.09, -5.69, 19.29], [-16.09, -2.84, 19.29], [-14.08, -4.27, 19.29], [-14.08, -2.84, 21.3], [-14.08, -5.69, 21.3], [-8.05, -7.11, 21.3], [-16.09, -5.68, 23.28], [-16.1, -2.85, 23.27], [-14.08, -4.26, 23.32], [-14.1, -2.78, 25.23], [-14.08, -5.61, 25.34], [-8.05, -7.05, 25.34], [-16.11, -5.65, 27.21], [-16.09, -3.03, 27.0], [-14.09, -4.21, 27.43], [-12.07, -5.75, 7.02], [-12.07, -3.18, 7.66], [-10.06, -4.28, 7.22], [-10.06, -2.8, 9.31], [-10.06, -5.64, 9.21], [-12.07, -1.38, 9.21], [-12.07, -5.7, 11.25], [-12.07, -2.86, 11.26], [-10.06, -4.27, 11.27], [-10.06, -2.84, 13.26], [-10.06, -5.69, 13.26], [-12.07, -1.42, 13.26], [-12.07, -5.69, 15.27], [-12.07, -2.84, 15.27], [-10.06, -4.27, 15.27], [-10.06, -2.84, 17.28], [-10.06, -5.69, 17.28], [-12.07, -1.42, 17.28], [-12.07, -5.69, 19.29], [-12.07, -2.84, 19.29], [-10.06, -4.27, 19.29], [-10.06, -2.84, 21.3], [-10.06, -5.69, 21.3], [-12.07, -1.42, 21.3], [-12.07, -5.69, 23.28], [-12.07, -2.85, 23.26], [-10.06, -4.26, 23.33], [-10.05, -2.78, 25.24], [-10.06, -5.61, 25.36], [-12.07, -1.37, 25.33], [-12.13, -5.71, 27.36], [-12.08, -3.1, 26.9], [-10.06, -4.24, 27.45], [-12.07, -0.06, 7.02], [-4.02, -3.18, 7.66], [-10.06, 1.41, 7.22], [-10.06, 2.89, 9.31], [-10.06, 0.05, 9.21], [-4.02, -1.38, 9.21], [-12.07, -0.01, 11.25], [-4.02, -2.86, 11.26], [-10.06, 1.42, 11.27], [-10.06, 2.84, 13.26], [-10.06, 0.0, 13.26], [-4.02, -1.42, 13.26], [-12.07, -0.0, 15.27], [-4.02, -2.84, 15.27], [-10.06, 1.42, 15.27], [-10.06, 2.84, 17.28], [-10.06, -0.0, 17.28], [-4.02, -1.42, 17.28], [-12.07, -0.0, 19.29], [-4.02, -2.84, 19.29], [-10.06, 1.42, 19.29], [-10.06, 2.84, 21.3], [-10.06, 0.0, 21.3], [-4.02, -1.42, 21.3], [-12.06, 0.01, 23.27], [-4.02, -2.85, 23.26], [-10.06, 1.43, 23.33], [-10.06, 2.93, 25.22], [-10.05, 0.09, 25.37], [-4.02, -1.36, 25.33], [-12.1, 0.01, 27.31], [-3.99, -3.07, 26.92], [-10.06, 1.46, 27.48], [-8.04, -5.75, 7.02], [-8.05, -3.18, 7.66], [-6.03, -4.28, 7.22], [-6.03, -2.8, 9.31], [-6.03, -5.64, 9.21], [-8.05, -1.38, 9.21], [-8.04, -5.7, 11.25], [-8.05, -2.86, 11.26], [-6.03, -4.27, 11.27], [-6.03, -2.84, 13.26], [-6.03, -5.69, 13.26], [-8.05, -1.42, 13.26], [-8.05, -5.69, 15.27], [-8.05, -2.84, 15.27], [-6.03, -4.27, 15.27], [-6.03, -2.84, 17.28], [-6.03, -5.69, 17.28], [-8.05, -1.42, 17.28], [-8.05, -5.69, 19.29], [-8.05, -2.84, 19.29], [-6.03, -4.27, 19.29], [-6.03, -2.84, 21.3], [-6.03, -5.69, 21.3], [-8.05, -1.42, 21.3], [-8.05, -5.68, 23.27], [-8.05, -2.85, 23.27], [-6.03, -4.26, 23.31], [-6.04, -2.77, 25.22], [-6.03, -5.62, 25.31], [-8.05, -1.36, 25.34], [-7.96, -5.66, 27.31], [-8.06, -3.05, 27.0], [-6.02, -4.21, 27.36], [-8.04, -0.06, 7.02], [-8.05, 2.5, 7.66], [-6.03, 1.41, 7.22], [-6.03, 2.89, 9.31], [-6.03, 0.05, 9.21], [-8.05, 4.3, 9.21], [-8.04, -0.01, 11.25], [-8.05, 2.83, 11.26], [-6.03, 1.42, 11.27], [-6.03, 2.84, 13.26], [-6.03, 0.0, 13.26], [-8.05, 4.27, 13.26], [-8.05, -0.0, 15.27], [-8.05, 2.84, 15.27], [-6.03, 1.42, 15.27], [-6.03, 2.84, 17.28], [-6.03, 0.0, 17.28], [-8.05, 4.27, 17.28], [-8.05, -0.0, 19.29], [-8.05, 2.84, 19.29], [-6.03, 1.42, 19.29], [-6.03, 2.84, 21.3], [-6.03, 0.0, 21.3], [-8.05, 4.27, 21.3], [-8.05, 0.0, 23.27], [-8.04, 2.84, 23.26], [-6.04, 1.42, 23.32], [-6.03, 2.9, 25.23], [-6.04, 0.08, 25.34], [-8.04, 4.33, 25.33], [-8.04, -0.06, 27.38], [-8.06, 2.58, 26.9], [-6.05, 1.45, 27.42], [-4.02, -0.06, 7.02], [-4.02, 2.5, 7.66], [-2.01, 1.41, 7.22], [-14.08, -8.49, 9.31], [-2.01, 0.05, 9.21], [-16.09, -7.07, 9.21], [-4.02, -0.01, 11.25], [-4.02, 2.83, 11.26], [-2.01, 1.42, 11.27], [-14.08, -8.53, 13.26], [-2.01, 0.0, 13.26], [-16.09, -7.11, 13.26], [-4.02, -0.0, 15.27], [-4.02, 2.84, 15.27], [-2.01, 1.42, 15.27], [-14.08, -8.53, 17.28], [-2.01, 0.0, 17.28], [-16.09, -7.11, 17.28], [-4.02, -0.0, 19.29], [-4.02, 2.84, 19.29], [-2.01, 1.42, 19.29], [-14.08, -8.53, 21.3], [-2.01, 0.0, 21.3], [-16.09, -7.11, 21.3], [-4.02, 0.01, 23.27], [-4.03, 2.84, 23.26], [-14.08, -9.95, 23.31], [-14.08, -8.47, 25.24], [-2.01, 0.08, 25.32], [-16.1, -7.07, 25.33], [-4.03, -0.01, 27.36], [-4.04, 2.63, 27.01], [-14.08, -9.93, 27.37], [-8.04, 5.63, 7.02], [-12.07, -8.87, 7.66], [-18.1, -4.28, 7.22], [-10.06, -8.49, 9.31], [-18.1, -5.64, 9.21], [-12.07, -7.07, 9.21], [-8.04, 5.68, 11.25], [-12.07, -8.55, 11.26], [-18.1, -4.27, 11.27], [-10.06, -8.53, 13.26], [-18.1, -5.69, 13.26], [-12.07, -7.11, 13.26], [-8.05, 5.69, 15.27], [-12.07, -8.53, 15.27], [-18.1, -4.27, 15.27], [-10.06, -8.53, 17.28], [-18.1, -5.69, 17.28], [-12.07, -7.11, 17.28], [-12.07, -11.38, 19.29], [-12.07, -8.53, 19.29], [-18.1, -4.27, 19.29], [-10.06, -8.53, 21.3], [-18.1, -5.69, 21.3], [-12.07, -7.11, 21.3], [-12.06, -11.37, 23.27], [-12.07, -8.54, 23.27], [-18.11, -4.25, 23.34], [-10.05, -8.48, 25.28], [-18.11, -5.6, 25.36], [-12.07, -7.06, 25.35], [-8.02, 5.67, 27.34], [-12.07, -8.75, 26.99], [-18.1, -4.2, 27.51], [-7.35, 2.87, 39.06], [-10.37, 3.35, 34.71], [-7.69, 2.09, 30.51], [-11.38, -0.92, 39.06], [-14.4, -0.45, 34.71], [-10.99, -2.18, 30.33], [-5.34, -1.87, 39.06], [-8.36, -1.39, 34.71], [-5.32, -2.81, 30.44], [-15.4, -4.71, 39.06], [-18.42, -4.24, 34.71], [-15.67, -5.38, 30.49], [-9.37, -5.66, 39.06], [-12.38, -5.19, 34.71], [-9.8, -6.93, 30.26], [-13.39, -9.46, 39.06], [-4.34, 2.4, 34.71], [-13.55, -10.06, 30.75]], "relaxed_positions_A": [[-16.09, -5.75, 7.02], [-16.09, -3.18, 7.66], [-14.08, -4.28, 7.22], [-14.08, -2.8, 9.31], [-14.08, -5.64, 9.21], [-8.05, -7.07, 9.21], [-16.09, -5.7, 11.25], [-16.09, -2.86, 11.26], [-14.08, -4.27, 11.27], [-14.08, -2.84, 13.26], [-14.08, -5.69, 13.26], [-8.05, -7.11, 13.26], [-16.09, -5.69, 15.27], [-16.09, -2.84, 15.27], [-14.08, -4.27, 15.27], [-14.08, -2.84, 17.28], [-14.08, -5.69, 17.28], [-8.05, -7.11, 17.28], [-16.09, -5.69, 19.29], [-16.09, -2.84, 19.29], [-14.08, -4.27, 19.29], [-14.08, -2.84, 21.3], [-14.08, -5.69, 21.3], [-8.05, -7.11, 21.3], [-16.1, -5.69, 23.31], [-16.12, -2.85, 23.31], [-14.09, -4.25, 23.29], [-14.09, -2.78, 25.26], [-14.03, -5.68, 25.31], [-8.09, -7.1, 25.33], [-16.0, -5.8, 27.25], [-16.1, -3.21, 26.86], [-14.08, -4.22, 27.36], [-12.07, -5.75, 7.02], [-12.07, -3.18, 7.66], [-10.06, -4.28, 7.22], [-10.06, -2.8, 9.31], [-10.06, -5.64, 9.21], [-12.07, -1.38, 9.21], [-12.07, -5.7, 11.25], [-12.07, -2.86, 11.26], [-10.06, -4.27, 11.27], [-10.06, -2.84, 13.26], [-10.06, -5.69, 13.26], [-12.07, -1.42, 13.26], [-12.07, -5.69, 15.27], [-12.07, -2.84, 15.27], [-10.06, -4.27, 15.27], [-10.06, -2.84, 17.28], [-10.06, -5.69, 17.28], [-12.07, -1.42, 17.28], [-12.07, -5.69, 19.29], [-12.07, -2.84, 19.29], [-10.06, -4.27, 19.29], [-10.06, -2.84, 21.3], [-10.06, -5.69, 21.3], [-12.07, -1.42, 21.3], [-12.06, -5.69, 23.32], [-12.03, -2.88, 23.3], [-10.04, -4.26, 23.32], [-9.85, -2.9, 25.45], [-10.16, -5.69, 25.39], [-12.0, -1.45, 25.3], [-12.16, -5.85, 27.63], [-12.04, -3.28, 26.8], [-10.09, -4.34, 27.46], [-12.07, -0.06, 7.02], [-4.02, -3.18, 7.66], [-10.06, 1.41, 7.22], [-10.06, 2.89, 9.31], [-10.06, 0.05, 9.21], [-4.02, -1.38, 9.21], [-12.07, -0.01, 11.25], [-4.02, -2.86, 11.26], [-10.06, 1.42, 11.27], [-10.06, 2.84, 13.26], [-10.06, 0.0, 13.26], [-4.02, -1.42, 13.26], [-12.07, 0.0, 15.27], [-4.02, -2.84, 15.27], [-10.06, 1.42, 15.27], [-10.06, 2.84, 17.28], [-10.06, 0.0, 17.28], [-4.02, -1.42, 17.28], [-12.07, 0.0, 19.29], [-4.02, -2.84, 19.29], [-10.06, 1.42, 19.29], [-10.06, 2.84, 21.3], [-10.06, 0.0, 21.3], [-4.02, -1.42, 21.3], [-12.07, -0.01, 23.31], [-4.06, -2.87, 23.31], [-10.06, 1.43, 23.3], [-10.07, 2.89, 25.26], [-9.99, 0.01, 25.33], [-4.08, -1.45, 25.32], [-12.0, -0.09, 27.33], [-4.01, -3.22, 26.88], [-10.04, 1.41, 27.42], [-8.04, -5.75, 7.02], [-8.05, -3.18, 7.66], [-6.03, -4.28, 7.22], [-6.03, -2.8, 9.31], [-6.03, -5.64, 9.21], [-8.05, -1.38, 9.21], [-8.04, -5.7, 11.25], [-8.05, -2.86, 11.26], [-6.03, -4.27, 11.27], [-6.03, -2.84, 13.26], [-6.03, -5.69, 13.26], [-8.05, -1.42, 13.26], [-8.05, -5.69, 15.27], [-8.05, -2.84, 15.27], [-6.03, -4.27, 15.27], [-6.03, -2.84, 17.28], [-6.03, -5.69, 17.28], [-8.05, -1.42, 17.28], [-8.05, -5.69, 19.29], [-8.05, -2.84, 19.29], [-6.03, -4.27, 19.29], [-6.03, -2.84, 21.3], [-6.03, -5.69, 21.3], [-8.05, -1.42, 21.3], [-8.06, -5.69, 23.33], [-8.05, -2.81, 23.33], [-6.04, -4.28, 23.32], [-6.22, -2.91, 25.46], [-5.98, -5.7, 25.37], [-8.04, -1.37, 25.3], [-8.02, -5.41, 27.04], [-8.07, -2.79, 27.97], [-5.94, -4.4, 27.46], [-8.04, -0.06, 7.02], [-8.05, 2.5, 7.66], [-6.03, 1.41, 7.22], [-6.03, 2.89, 9.31], [-6.03, 0.05, 9.21], [-8.05, 4.3, 9.21], [-8.04, -0.01, 11.25], [-8.05, 2.83, 11.26], [-6.03, 1.42, 11.27], [-6.03, 2.84, 13.26], [-6.03, 0.0, 13.26], [-8.05, 4.27, 13.26], [-8.05, 0.0, 15.27], [-8.05, 2.84, 15.27], [-6.03, 1.42, 15.27], [-6.03, 2.84, 17.28], [-6.03, 0.0, 17.28], [-8.05, 4.27, 17.28], [-8.05, 0.0, 19.29], [-8.05, 2.84, 19.29], [-6.03, 1.42, 19.29], [-6.03, 2.84, 21.3], [-6.03, 0.0, 21.3], [-8.05, 4.27, 21.3], [-8.04, 0.01, 23.3], [-8.04, 2.84, 23.29], [-6.02, 1.43, 23.29], [-6.02, 2.89, 25.26], [-6.08, 0.01, 25.33], [-8.04, 4.3, 25.33], [-8.02, -0.26, 27.52], [-8.05, 2.48, 26.84], [-6.06, 1.42, 27.38], [-4.02, -0.06, 7.02], [-4.02, 2.5, 7.66], [-2.01, 1.41, 7.22], [-14.08, -8.49, 9.31], [-2.01, 0.05, 9.21], [-16.09, -7.07, 9.21], [-4.02, -0.01, 11.25], [-4.02, 2.83, 11.26], [-2.01, 1.42, 11.27], [-14.08, -8.53, 13.26], [-2.01, 0.0, 13.26], [-16.09, -7.11, 13.26], [-4.02, 0.0, 15.27], [-4.02, 2.84, 15.27], [-2.01, 1.42, 15.27], [-14.08, -8.53, 17.28], [-2.01, 0.0, 17.28], [-16.09, -7.11, 17.28], [-4.02, 0.0, 19.29], [-4.02, 2.84, 19.29], [-2.01, 1.42, 19.29], [-14.08, -8.53, 21.3], [-2.01, 0.0, 21.3], [-16.09, -7.11, 21.3], [-4.02, -0.01, 23.31], [-3.98, 2.81, 23.29], [-14.07, -9.98, 23.31], [-13.91, -8.61, 25.44], [-2.06, 0.0, 25.37], [-16.04, -7.16, 25.29], [-4.11, -0.13, 27.44], [-4.03, 2.46, 26.9], [-14.2, -10.12, 27.42], [-8.04, 5.63, 7.02], [-12.07, -8.87, 7.66], [-18.1, -4.28, 7.22], [-10.06, -8.49, 9.31], [-18.1, -5.64, 9.21], [-12.07, -7.07, 9.21], [-8.04, 5.68, 11.25], [-12.07, -8.55, 11.26], [-18.1, -4.27, 11.27], [-10.06, -8.53, 13.26], [-18.1, -5.69, 13.26], [-12.07, -7.11, 13.26], [-8.05, 5.69, 15.27], [-12.07, -8.53, 15.27], [-18.1, -4.27, 15.27], [-10.06, -8.53, 17.28], [-18.1, -5.69, 17.28], [-12.07, -7.11, 17.28], [-12.07, -11.38, 19.29], [-12.07, -8.53, 19.29], [-18.1, -4.27, 19.29], [-10.06, -8.53, 21.3], [-18.1, -5.69, 21.3], [-12.07, -7.11, 21.3], [-12.06, -11.36, 23.32], [-12.07, -8.49, 23.36], [-18.11, -4.26, 23.34], [-10.29, -8.59, 25.55], [-18.03, -5.66, 25.42], [-12.1, -7.07, 25.31], [-8.01, 5.86, 27.31], [-12.48, -8.28, 28.09], [-17.95, -4.41, 27.52], [-7.41, 2.55, 39.14], [-10.43, 3.02, 34.79], [-7.79, 1.72, 30.47], [-11.43, -1.25, 39.14], [-14.45, -0.77, 34.79], [-11.04, -2.18, 30.11], [-5.4, -2.2, 39.14], [-8.41, -1.72, 34.79], [-5.38, -2.85, 30.44], [-15.45, -5.04, 39.14], [-18.47, -4.56, 34.79], [-15.3, -5.42, 30.44], [-9.42, -5.99, 39.14], [-12.44, -5.51, 34.79], [-9.52, -7.12, 29.84], [-13.44, -9.78, 39.14], [-4.39, 2.07, 34.79], [-13.58, -10.0, 30.8]], "largest_force_eV_per_A": 0.424}, "notes_on_the_results": {"warnings": ["The joined cell has rearranged, moving an atom of Cs in Cs by 1.3 Å, and another search could end elsewhere.", "Relaxation hadn't settled in the joined cell (0.42 eV/Å)."]}, "run_times": ["structure search with the learned potential PET-MAD and D3 (249 atoms): 402 s on 16 vCPUs (Intel Xeon).", "r²SCAN+rVV10 potentials and edges of a bulk crystal in our DFT code (3 atoms): 5 s on 16 vCPUs (AMD EPYC).", "HSE06 band edges of a bulk crystal in our DFT code (3 atoms): 6 s on 16 vCPUs (AMD EPYC).", "r²SCAN+rVV10 relaxation of a slab in our DFT code, 4 runs (18 to 249 atoms): 60 to 15,313 s each on 16 vCPUs (Intel Xeon).", "r²SCAN+rVV10 single point of a slab in our DFT code (249 atoms): 1,826 s on 60 vCPUs (Intel Xeon).", "r²SCAN+rVV10 relaxation of a slab in our DFT code (231 atoms): 444 s on 16 vCPUs (Intel Xeon).", "r²SCAN+rVV10 single point of a slab in our DFT code (231 atoms): 209 s on 16 vCPUs (Intel Xeon).", "r²SCAN+rVV10 single point of a slab in our DFT code (18 atoms): 60 s on 16 vCPUs (Intel Xeon)."]}